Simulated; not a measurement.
{"reaction": "ZrF4 + H2O2 → Zr(OOH)F3 + HF", "what": "Protolysis in the gas: the OOH of H2O2 takes the place of F on Zr, and that leaves with its H.", "about": "One reaction of two uncharged molecules in the gas. The first is a precursor for atomic layer or chemical vapour deposition, a fragment of one or the product of its earlier exchanges, and the other a co-reactant, etchant, by-product or radical that it may meet. Such reactions run where doses overlap, and are only analogues of those on a surface. The reaction was listed by rule, so the same pair may react faster in another way, and its molecules may never have been made. Each is taken as a monomer, though some, such as BH3 and many of Al's, dimerise. Formulas show which atoms are joined, and no multiple bonds.", "method": {"program": "PySCF 2.15.1, in Gaussian basis sets with density fitting. Elements beyond Kr have scalar-relativistic core potentials, and lighter ones no relativity.", "search": "The learned potential OrbMol-v2 searched each molecule's shapes, conformers and spins. It sought the path from random guesses with the bonds half made, and by drawing the free molecules together, and followed each saddle down on both sides. Isomers of one complex are taken to interconvert freely.", "structures": "The lowest few forms of each molecule and the lowest path's saddles were relaxed in ωB97X-D3(BJ), in def2-TZVP with def2-SVP on C and H. So were that path's intermediates, and the reactants' complex and the deepest one where the potential binds them by over 34 kJ/mol, in one whole spin. That functional also gave the harmonic vibrations (by finite differences), the dipoles, the Mayer bond orders and the Hirshfeld charges, whose free atoms are spherical, spin-restricted Hartree–Fock ones.", "energies": "Single points on those structures in def2-TZVPD, with no counterpoise correction. ωB97M-V is the main method, and each molecule has the spin that is lowest in it. Open shells are unrestricted, and so is a singlet saddle, pair's complex or molecule with a partly filled d shell, where ωB97X-D3(BJ) finds that lower. Those states were tested for stability only in that functional, from which the others start. The d⁰ molecules of Cr, Ru and Os were tested too, unless a doubt says otherwise, but are taken as open shells only where all four functionals prefer that by 8 kJ/mol or more, since exact exchange favours it. Other singlet molecules are restricted and untested. r²SCAN has no exact exchange, and usually puts barriers too low. Spin–orbit coupling is left out, but for the levels of free O, OH and halogen atoms, which are from separate first-order PBE0 runs in our DFT code.", "CCSD(T)": "On restricted Hartree–Fock orbitals with a frozen core, in def2-TZVPP, plus MP2's change on going to def2-QZVPP. It isn't extrapolated to a complete basis. Transition metals' outer s and p shells, and the d shells of Ga to Br and In to I, are correlated in these valence bases with no counterpoise correction, which overbinds their saddles and complexes (by up to 26 kJ/mol, or 39%, in a few tests in MP2).", "thermal_terms": "Ideal gases at 1 bar, of rigid rotors with unscaled harmonic vibrations, each in one conformer. The entropy of modes under about 100 cm⁻¹ is damped by Grimme's formula. All the methods share these terms.", "rates": "Transition-state theory from the free reactants over each saddle, with Eckart's tunnelling. That is in series with their meeting, as hard spheres 5 Å across, and with the products' parting, by detailed balance with such a meeting (or for a single product, with its falling apart at kT/h). They're forward rates, in the limit of high pressure, with any complex in a steady state. An error of 10 kJ/mol changes one eightfold at 300 °C. The shared entropies' error can be tenfold too, and isn't in the spread."}, "known_errors": ["Against measurements on small molecules, ωB97M-V missed three of our five marks. Its reaction enthalpies are off by 7 kJ/mol on average (8%) in 27 cases with no transition metal, which passed, and by 20 (24%) in 14 with one, which missed. Its 16 rates of abstraction are off threefold on average, which passed. Its 12 other rates are off twentyfold, and their changes between like cases by 106%, which missed. The worst are its only two of transition metals: Ti(NMe2)4 with NH3 is ten million times too slow, for no known reason, and Fe(CO)4 with H2, which changes spin, 20,000 times too fast. Its 20 activation energies are off by 7 kJ/mol (42%), which missed. In that order CCSD(T), which lacks that Ti case, is off by 6%, 16%, elevenfold, eightfold and 21%. Four more cases have no calculated rate. Nearly all the rates are of silanes and germanes, and none is of Mo, W, Ru, Rh or Ir, nor of an exchange between centres, a silylation, an addition to an oxo or a transfer of O.", "In 47 random cases with a rate, most of them small, a separate search from other random starts gave one over ten times higher in 1 (2%), by 300,000 times, and over ten times lower in 2.", "DFT refines only the potential's lowest saddle for a stage, unless that fails. "], "molecules": {"ZrF4": {"spin": "singlet", "reacting_bonds": ["Zr–F 1.90 Å, order 0.92"], "charges_e": ["Zr +1.06"], "dipole_D": 0.01, "symmetry_number": 12}, "H2O2": {"spin": "singlet", "reacting_bonds": ["H–O 0.97 Å, order 0.98"], "dipole_D": 1.85, "symmetry_number": 2}, "Zr(OOH)F3": {"spin": "singlet", "reacting_bonds": ["Zr–O 2.01 Å, order 0.79; summed over that group's 2 donor atoms, 1.10"], "charges_e": ["Zr +0.94"], "dipole_D": 2.4, "symmetry_number": 1}, "HF": {"spin": "singlet", "reacting_bonds": ["H–F 0.93 Å, order 0.97"], "dipole_D": 1.9, "symmetry_number": 1}}, "reaction_enthalpy_at_298_K_kJ_mol": {"ωB97M-V": 28.5, "PW6B95-D3(BJ)": 28.1, "PBE0-D3(BJ)": 29.8, "r²SCAN-D4": 26.4, "CCSD(T)": 18.6, "range": "11.2 kJ/mol, 43% of their mean size", "signs": "agree"}, "of_which_zero_point_kJ_mol": -5.2, "reaction_entropy_at_298_K_J_mol_K": -2.7, "ωB97M-V_reaction_free_energy_at_1_bar_kJ_mol": {"100 °C": 29.7, "200 °C": 30.2, "300 °C": 30.4, "400 °C": 30.6}, "paths": [{"whole_spin": "singlet", "tries": 72, "path": "The lowest found. A lower one may exist.", "stages": [{"no_barrier": "On the potential the free products can fall together into the reactants' complex with no barrier. ωB97X-D3(BJ) single points at 20 places on that approach, from +0 to -99 kJ/mol over those molecules in their lowest spins, show none over 4 kJ/mol, though one between two of them wouldn't show, and that functional and basis tend to bind more than ωB97M-V does."}], "lowest_complexes_found": [{"what": "the reactants' complex", "enthalpy_over_the_free_reactants_at_298_K_kJ_mol": {"ωB97M-V": -67.9, "PW6B95-D3(BJ)": -62.7, "PBE0-D3(BJ)": -62.1, "r²SCAN-D4": -68.6, "range": "6.5 kJ/mol, 10% of their mean size", "signs": "agree"}, "entropy_at_298_K_J_mol_K": -139.3, "parting": ["Zr–F 1.95 Å, order 0.78", "H–O 0.98 Å, order 0.94"], "forming": ["Zr–O 2.41 Å, order 0.23; summed over that group's 2 donor atoms, 0.26", "H–F 1.89 Å, order 0.04"], "charge_on_the_first_reactants_atoms_e": -0.17}]}], "rates": {"no_saddle": "The methods enter only by the reaction's free energy, so their agreement says nothing of the rate's error.", "°C": [100, 200, 300, 400], "log10_rate_constant_cm3_per_molecule_and_s": {"ωB97M-V": [-13.4, -12.6, -12.0, -11.5], "PW6B95-D3(BJ)": [-13.4, -12.5, -11.9, -11.5], "PBE0-D3(BJ)": [-13.6, -12.7, -12.1, -11.6], "r²SCAN-D4": [-13.1, -12.3, -11.8, -11.4], "CCSD(T)": [-12.1, -11.5, -11.1, -10.8], "range": [1.5, 1.2, 1.0, 0.8]}, "ωB97M-V_log10_chance_per_collision": [-4.1, -3.2, -2.7, -2.3], "ωB97M-V_limited_at_300_°C_by": "the products' parting, so this is only a ceiling, and the need to line up can make the real rate far lower"}, "run_times": ["search over shapes, conformers and spins, with the learned potential OrbMol-v2, 4 runs (2 to 7 atoms): 12 to 19 s each on 4 vCPUs (AMD EPYC).", "ωB97X-D3(BJ) relaxations and vibrations, and single points in four functionals, in PySCF, 2 runs (5 to 7 atoms): 78 to 175 s each on 8 vCPUs (AMD EPYC).", "ωB97X-D3(BJ) relaxations and vibrations, and single points in four functionals, in PySCF, 2 runs (2 to 4 atoms): 10 to 23 s each on 4 vCPUs (AMD EPYC).", "search for a reaction's path, with the learned potential OrbMol-v2 (9 atoms): 208 s on 16 vCPUs (AMD EPYC).", "ωB97X-D3(BJ) single points along a path, in PySCF (9 atoms): 230 s on 8 vCPUs (Intel Xeon).", "ωB97X-D3(BJ) relaxation of a complex, its vibrations, and single points in four functionals, in PySCF (9 atoms): 406 s on 8 vCPUs (AMD EPYC).", "CCSD(T) in a triple-zeta basis, and MP2 in that and a quadruple-zeta one, in PySCF, 2 runs (5 to 7 atoms): 151 to 641 s each on 8 vCPUs (AMD EPYC).", "CCSD(T) in a triple-zeta basis, and MP2 in that and a quadruple-zeta one, in PySCF, 2 runs (2 to 4 atoms): 4 to 10 s each on 4 vCPUs (AMD EPYC)."]}